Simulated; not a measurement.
{"material": "P2₁/m Ir₄Si₅(100) on R-3m RbSmO₂(0001)", "family": "metals on semiconductors and insulators", "design": {"substrate": "RbSmO2", "film": "Ir4Si5", "fit": 1}, "method": "One abrupt interface between two stoichiometric slabs in vacuum, at 0 K, with the film strained to the substrate. Indices are on the axes of each space group's standard setting. Each crystal was relaxed beforehand in r²SCAN+rVV10 in VASP. The learned potential PET-MAD ranked its faces and endings, and with D3 chose the arrangement, and but for magnetic metals and some other magnets set the film's thinning and inner displacements and each slab's far face, which DFT holds as they are. r²SCAN+rVV10 in our DFT code (PAW, 480 eV, dipole correction) relaxed up to 6 Å on each side of the interface, and the same atoms of each slab alone, for up to three pairs of endings. The values are those of the pair with the highest work of separation less the cost of its two cuts, which is the potential's less what the bare slabs gain in DFT. Band edges are those of the unstrained bulk crystals in HSE06, plus any spin–orbit shift from r²SCAN in VASP, lined up by the atoms' potentials in each slab's middle, and followed to the interface along any field there.", "check_against_measurements": {"summary": "The barriers were compared with published measurements on 249 pairs, whatever face was measured and with a pair's two barriers related by its measured gap, and were 0.45 eV off for electrons and 0.53 for holes (root mean square), with the largest misses on wide gaps. Their differences between two substrates under one metal beat predicting none, though for electrons only narrowly without the gaps of over 5 eV, but those between two metals on one substrate didn't: they were 0.44 eV off against 0.38, though 70% of those measured at 0.2 eV or more had the right sign. The works were compared with those of 62 pairs, mostly from liquid drops on ceramics or glass and then raised by 28% (the median by which the solid metals' calculated surface energies exceed their liquids' measured surface tensions), and were 0.76 J/m² too high on average, most of all on nitrides, SiC and diamond, and their differences were worse than predicting none (1.04 against 0.54 J/m²). The dipole is unchecked. Where two metals' barriers were calculated to differ by 0.65 eV or more, the measured difference was typically a third of that, so a ranking of metals is the calculation's, and may not hold in real contacts. The 25 electron barriers that were calculated at 0.6 eV or less, with 1.5 eV or more for holes, were 0.5 eV too low on average. About a fifth of the library was added after this comparison: most of its magnets, ordered alloys and semimetals, every crystal of over 24 atoms, and those with Pr, Nd or a noble gas. Eleven electron barriers with those metals, seven of them Cr's, were then 0.77 eV off, or 0.43 without Cr on BN, which was 2.2 eV too low. Three more were stopped unfinished.", "properties": {"electron barrier": {"bar": "missed, with an error in a change of substrate of 0.63 eV, against a bar of 0.40 and 1.31 for predicting no change", "least_change_taken_as_resolved": "0.65 eV"}, "hole barrier": {"bar": "missed, with an error in a change of substrate of 0.80 eV, against a bar of 0.40 and 1.71 for predicting no change", "least_change_taken_as_resolved": "0.8 eV"}}, "failed": {"a barrier's change between two metals on one substrate": "an error of 0.44 eV, against a bar of 0.40 and 0.38 for predicting no change", "work of separation": "an error in a change of 1.04 J/m², against a bar of 0.45 and 0.54 for predicting no change"}}, "known_limit": "Against measurements of liquid metals on crystals with a gap, this method's works of separation did worse than predicting no change. They are those of ideal, clean faces, and can be many times the measured ones, above all on diamond, SiC and nitrides. Where our DFT code holds a lanthanide's 4f shell in the core, it uses pslibrary's PAW files with an added f projector. That projector was set by agreement with VASP, so a repeat in VASP isn't wholly independent.", "warnings": ["The 4f electrons of Sm are held in the core, as for a trivalent atom, by pslibrary's PAW files with an added f projector that was set by agreement with VASP.", "Nothing tests how far the two crystals would react in time, or whether this interface could be grown. Other faces, endings or oxygen contents can give very different values."], "caution": "Some of these results are doubtful; see the notes after them.", "substrate": {"formula": "RbSmO2", "space_group": "R-3m", "lattice_lengths_A": [3.572, 3.572, 19.51], "face": "(0001)", "cells_in_the_ending": 2, "outer_planes_before_relaxing": "Rb, O₂ at 2.1 Å", "on_the_relaxed_bare_face": "each element's outermost atom lies at a depth of 0.0 Å for Rb, 1.7 Å for O and 2.9 Å for Sm", "hse06_gap_eV": 4.88, "r2scan_rvv10_gap_without_spin_orbit_coupling_eV": 3.89, "spin_orbit_coupling_included": true, "bare_ionisation_energy_eV": 2.38, "bare_electron_affinity_eV": -2.51}, "film": {"formula": "Ir4Si5", "space_group": "P2_1/m", "lattice_lengths_A": [5.893, 3.611, 12.346], "face": "(100)", "cells_in_the_ending": 1, "outer_planes_before_relaxing": "Si, IrSi at 0.8 Å, Ir at 1.4 Å, Ir₂ at 1.9 Å", "on_the_relaxed_bare_face": "each element's outermost atom lies at a depth of 0.0 Å for Si and 0.5 Å for Ir", "note": "The lattice lengths are the unstrained crystal's, and the bare levels the strained film's.", "bare_work_function_eV": 4.74}, "fit": "1 cell of Ir₄Si₅(100) on 4 of RbSmO₂(0001), with [010] along [11-20], in 44.2 Å² and 84 atoms; the film is strained by +0.2% and −1.1% in the plane and +0.7% along its normal", "values": {"electron_barrier_eV": 4.19, "hole_barrier_eV": 0.69, "work_of_separation_J_per_m2": 0.5, "shortest_distance_across_A": 3.44, "interface_dipole_eV": 3.05}, "standard_errors": {}, "definitions": {"electron_barrier_eV": "The substrate's conduction edge less the Fermi level.", "hole_barrier_eV": "The Fermi level less the substrate's valence edge.", "work_of_separation_J_per_m2": "The energy to part the interface into two relaxed slabs, with the film still strained.", "shortest_distance_across_A": "The shortest distance between an atom of the substrate and one of the film.", "interface_dipole_eV": "How far joining raises the film's levels against the substrate's, from where a common vacuum level puts them."}, "search": ["the learned potential PET-MAD, with D3's dispersion, relaxed 32 placings, and has a work of separation of 0.61 J/m² for this one", "RbSmO₂(0001) is made neutral by a partly filled outer plane, and ends, before relaxing and in 2 cells of its face, in Rb, O₂ at 2.1 Å", "Ir₄Si₅ ends, before relaxing and in one cell of its face, in Si, IrSi at 0.8 Å, Ir at 1.4 Å, Ir₂ at 1.9 Å", "the potential has no spin, and was given Y in place of Sm"], "other_endings": [], "bonding": "shortest distance across 3.44 Å (Si–Rb, the film's atom first); contacts within 1.17 times their covalent radii and 0.7 Å of both atoms' shortest: Si–Rb 6.8 per nm² at 3.44–3.84 Å, Ir–Rb 13.6 per nm² at 3.47–4.13 Å", "structure": {"cell_A": [[-1.786, 3.093, 0.0], [-10.716, -6.187, 0.0], [0.0, 0.0, 46.08]], "symbols": "Rb O O Sm Sm O O Rb Rb O O Sm Sm O O Rb Rb O O Sm Sm O O Rb Rb O O Sm Sm O O Rb Rb O O Sm Sm O O Rb Rb O O Sm Sm O O Rb Si Ir Si Ir Ir Ir Si Si Si Si Si Si Ir Ir Ir Si Ir Si Si Ir Si Ir Ir Ir Si Si Si Si Si Si Ir Ir Ir Si Ir Si", "substrate_atoms": 48, "positions_from_the_learned_potential_A": [[-3.7, -0.08, 7.04], [-5.32, -1.01, 8.97], [-1.86, -1.07, 8.85], [-1.78, 1.04, 9.92], [-3.59, -2.07, 10.05], [-3.55, 0.01, 11.14], [-0.04, -0.02, 11.09], [-1.79, -1.03, 13.18], [-5.36, -1.03, 13.18], [-3.57, -2.06, 15.25], [-1.79, 1.03, 15.25], [-0.0, 0.0, 16.43], [-3.57, 0.0, 16.43], [-1.79, -1.03, 17.61], [-5.36, -1.03, 17.61], [-1.79, 1.03, 19.68], [-3.57, -2.06, 19.68], [-3.59, -0.01, 21.62], [-5.34, -3.07, 21.72], [-5.38, -1.03, 22.92], [-1.77, -1.02, 22.74], [-1.81, 1.02, 23.77], [-5.28, 1.07, 23.9], [-3.35, 0.11, 25.77], [-9.06, -3.17, 7.04], [-10.67, -4.1, 8.97], [-7.22, -4.17, 8.85], [-7.13, -2.06, 9.92], [-8.95, -5.17, 10.05], [-8.91, -3.08, 11.14], [-5.4, -3.12, 11.09], [-7.14, -4.12, 13.18], [-10.72, -4.12, 13.18], [-8.93, -5.16, 15.25], [-7.14, -2.06, 15.25], [-5.36, -3.09, 16.43], [-8.93, -3.09, 16.43], [-7.14, -4.12, 17.61], [-10.72, -4.12, 17.61], [-7.14, -2.06, 19.68], [-8.93, -5.16, 19.68], [-8.94, -3.09, 21.66], [-10.68, -6.16, 21.65], [-10.72, -4.12, 22.88], [-7.14, -4.11, 22.84], [-7.19, -2.08, 23.89], [-8.89, -5.12, 23.94], [-9.05, -3.13, 25.95], [-11.67, -2.7, 39.04], [-1.43, 1.16, 38.58], [-5.7, 0.75, 38.44], [-9.69, -3.61, 37.74], [-6.18, -1.58, 37.52], [-3.73, -0.17, 37.61], [-3.15, 2.23, 37.27], [-11.37, -4.58, 36.49], [-8.04, -2.66, 36.36], [-10.61, -2.08, 36.16], [-7.4, -0.23, 36.14], [-4.86, -0.82, 35.56], [-4.25, 1.58, 35.22], [-1.83, 2.99, 35.1], [-8.98, -1.14, 34.6], [-2.4, 0.59, 34.06], [-6.49, 0.3, 34.06], [-10.89, -2.24, 33.6], [-6.93, -2.02, 33.3], [-11.33, -4.56, 32.78], [-4.69, 1.33, 32.83], [-8.83, -3.11, 32.25], [-5.28, -1.06, 31.78], [-2.84, 0.34, 31.66], [-2.24, 2.75, 31.3], [-10.41, -4.02, 30.72], [-7.21, -2.18, 30.73], [-9.77, -1.6, 30.5], [-6.47, 0.32, 30.42], [-3.97, -0.3, 29.63], [-3.36, 2.11, 29.23], [-11.62, -2.66, 29.32], [-8.13, -0.64, 29.12], [-1.34, 1.21, 28.46], [-5.7, 0.76, 28.32], [-6.17, -1.57, 27.85]], "relaxed_positions_A": [[-3.7, -0.08, 7.04], [-5.32, -1.01, 8.97], [-1.86, -1.07, 8.85], [-1.78, 1.04, 9.92], [-3.59, -2.07, 10.05], [-3.55, 0.01, 11.14], [-0.04, -0.02, 11.09], [-1.79, -1.03, 13.18], [-5.36, -1.03, 13.18], [-3.57, -2.06, 15.25], [-1.79, 1.03, 15.25], [0.0, 0.0, 16.43], [-3.57, 0.0, 16.43], [-1.79, -1.03, 17.61], [-5.36, -1.03, 17.61], [-1.79, 1.03, 19.68], [-3.57, -2.06, 19.68], [-3.62, -0.03, 21.66], [-5.33, -3.08, 21.81], [-5.37, -1.04, 23.05], [-1.78, -1.03, 22.77], [-1.83, 1.0, 23.89], [-5.25, 1.09, 24.07], [-3.32, 0.13, 25.84], [-9.06, -3.17, 7.04], [-10.67, -4.1, 8.97], [-7.22, -4.17, 8.85], [-7.13, -2.06, 9.92], [-8.95, -5.17, 10.05], [-8.91, -3.08, 11.14], [-5.4, -3.12, 11.09], [-7.14, -4.12, 13.18], [-10.72, -4.12, 13.18], [-8.93, -5.16, 15.25], [-7.14, -2.06, 15.25], [-5.36, -3.09, 16.43], [-8.93, -3.09, 16.43], [-7.14, -4.12, 17.61], [-10.72, -4.12, 17.61], [-7.14, -2.06, 19.68], [-8.93, -5.16, 19.68], [-8.93, -3.1, 21.73], [-10.67, -6.16, 21.71], [-10.72, -4.13, 22.98], [-7.13, -4.12, 22.92], [-7.2, -2.1, 24.08], [-8.89, -5.13, 24.1], [-9.04, -3.16, 26.05], [-11.68, -2.69, 39.09], [-1.44, 1.16, 38.62], [-5.71, 0.76, 38.48], [-9.69, -3.61, 37.78], [-6.19, -1.58, 37.56], [-3.74, -0.17, 37.65], [-3.16, 2.23, 37.31], [-11.37, -4.57, 36.53], [-8.04, -2.65, 36.4], [-10.62, -2.08, 36.2], [-7.41, -0.22, 36.18], [-4.87, -0.82, 35.6], [-4.26, 1.59, 35.26], [-1.83, 3.0, 35.14], [-8.99, -1.14, 34.64], [-2.41, 0.6, 34.1], [-6.5, 0.3, 34.1], [-10.9, -2.24, 33.64], [-6.93, -2.01, 33.32], [-11.34, -4.55, 32.82], [-4.7, 1.34, 32.85], [-8.83, -3.11, 32.29], [-5.29, -1.06, 31.78], [-2.86, 0.34, 31.7], [-2.25, 2.76, 31.34], [-10.41, -4.02, 30.75], [-7.21, -2.17, 30.75], [-9.77, -1.59, 30.55], [-6.47, 0.32, 30.4], [-3.97, -0.3, 29.66], [-3.35, 2.12, 29.28], [-11.64, -2.66, 29.38], [-8.14, -0.64, 29.13], [-1.37, 1.2, 28.47], [-5.66, 0.79, 28.32], [-6.16, -1.56, 27.8]], "largest_force_eV_per_A": 0.043}, "notes_on_the_results": {"warnings": ["Alone, the slab of RbSmO₂ has states deep in its gap, as a face that isn't fully reconstructed does. Its bare levels, the dipole and the work may therefore be far from a real surface's, and so may the line-up where the crystals hardly bond."]}, "run_times": ["structure search with the learned potential PET-MAD and D3 (84 atoms): 110 s on 16 vCPUs (Intel Xeon).", "r²SCAN+rVV10 potentials and edges of a bulk crystal in our DFT code (4 atoms): 6 s on 16 vCPUs (Intel Xeon).", "HSE06 band edges of a bulk crystal in our DFT code (4 atoms): 40 s on 16 vCPUs (AMD EPYC).", "r²SCAN+rVV10 relaxation of a slab in our DFT code, 3 runs (36 to 84 atoms): 43 to 329 s each on 16 vCPUs (AMD EPYC).", "r²SCAN+rVV10 single point of a slab in our DFT code, 3 runs (36 to 84 atoms): 71 to 384 s each on 16 vCPUs (AMD EPYC)."]}